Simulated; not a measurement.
{"property": "nucleation of a metal on a surface: a small cluster, flat against heaped", "metal": "Pd", "atoms": 6, "substrate": "monolayer h-BN", "series": ["Pd clusters on monolayer h-BN, by the number of atoms", "Clusters of 6 atoms on monolayer h-BN, by the metal", "Clusters of 6 Pd atoms, by the substrate"], "slab": "It's one free-standing layer. Its cell has 50 atoms.", "method": "Plane-wave PAW DFT in our DFT code, with a dipole correction, a 2×2 k-mesh and 0.03 eV of Gaussian smearing, from which the energies are extrapolated to none. r²SCAN+rVV10 (cutoff 510 eV) chose the structures. PBEsol (510 eV) and rev-vdW-DF2 (510 eV) relaxed those again wherever they give a value, with no wider search. Each of these has its own lattice constant. HSE06+D3(BJ) (510 eV) gives single points on r²SCAN+rVV10's structures. In our DFT code each final energy had a search for lower electronic states with collinear spins, which doesn't try every magnetic order. There is no spin–orbit, zero-point or thermal term, and no vibrations were calculated. The free atom is in each method's lowest state, which needn't be the real atom's.", "search": "The learned potentials PET-MAD-S v1.6.0 and PET-OMat-S v1.0.0 (with D3) and a third one relaxed 490 random, grown and altered starts, and any that split or came within 4.3 Å of its periodic image was dropped. r²SCAN+rVV10 at 450 eV on a 1×1 k-mesh shifted off Γ began to relax 21 of their low structures, and went on with 10, of which 3 had the full settings. A potential also chose some of the relaxations' steps, but every structure here ends on DFT's own forces (at most 0.06 eV/Å, or 0.08 in the other relaxed methods).", "definitions": "A cluster is heaped if an atom sits on top of others, or stands over 1.2 Å above one and clearly further from the slab, so an upright one counts. Any other is called flat, and can be tilted, puckered or even three-dimensional. Either may be a saddle. One under which a bond of the slab has parted counts apart, as reacted. Reactions, alloying and defects weren't searched for. But for their difference, the energies are of the lower of flat and heaped, and a positive binding is a gain.", "known_errors": "This method missed our own marks against measurements. In r²SCAN+rVV10, dimers' binding on metals had a median error of 47% (0.09 eV; always guessing the measured median gives 34%), too strong in 6 of 14, with the right sign in 10 of 11 changes over 0.1 eV. Lone atoms' binding, nearly all on metals, had a median error of 26% (0.53 eV; always guessing the measured median gives 15%), too strong in 21 of 26, with the right sign in 48 of 62 changes over 0.1 eV. Whether the flat cluster of six is the lower gave the observed wetting in 50 of 59 pairs, and wrongly said 'wets' in 9 and 'does not wet' in 0, while guessing that metals alone are wetted gets 50. No nitride, silica or passivated face was among these. A search of twice the effort from another seed, on 25 random pairs of this sort, ended over 0.1 eV lower for 8 of 129 structures and as much higher for 1 (by at most 1.2 eV, or 11% of that one's binding against free atoms). It found 6 forms that the first hadn't, and missed 3. With a denser mesh (and a metal one layer thicker) or a wider sheet, the binding per atom of 12 clusters of four against free atoms moved by at most 0.09 eV (2%). Heaped less flat moved by at most 0.11 eV (10% of its mean size), but for one case whose new search missed the lowest heap, by 2.0 eV.", "doubts": ["Bulk Pd is magnetic in r²SCAN+rVV10, which the real metal isn't.", "Some of these results are doubtful; see the notes after them."], "energies_eV": {"heaped less flat, for the whole cluster (positive if flat is lower)": {"r²SCAN+rVV10": -1.92, "PBEsol": -1.94, "rev-vdW-DF2": -1.87, "HSE06+D3(BJ)": -1.87}, "binding per atom, against lone adatoms": {"r²SCAN+rVV10": 1.21, "PBEsol": 1.18, "rev-vdW-DF2": 1.11, "HSE06+D3(BJ)": 0.89}, "binding of the last atom, against a lone adatom": {"r²SCAN+rVV10": 1.6, "PBEsol": 1.65, "rev-vdW-DF2": 1.54}, "energy per atom over the bulk metal": {"r²SCAN+rVV10": 1.94, "PBEsol": 1.91, "rev-vdW-DF2": 1.78}, "binding per atom, against free atoms": {"r²SCAN+rVV10": 2.5, "PBEsol": 2.54, "rev-vdW-DF2": 2.24, "HSE06+D3(BJ)": 1.86}, "binding against two clusters, of 4 and 2 atoms": {"r²SCAN+rVV10": 2.52, "PBEsol": 2.52, "rev-vdW-DF2": 2.42, "HSE06+D3(BJ)": 1.92}, "binding against two clusters, of 3 and 3 atoms": {"r²SCAN+rVV10": 3.57, "PBEsol": 3.5, "rev-vdW-DF2": 3.28}}, "agreement_on_the_sign": {"heaped less flat, for the whole cluster (positive if flat is lower)": "all 4 methods agree", "binding per atom, against lone adatoms": "all 4 methods agree"}, "changes_of_form": ["Of the flat structures that r²SCAN+rVV10 followed, 5 became heaped. So the one that is given may be barely stable, or a saddle."], "structures_in_r²SCAN+rVV10": {"surface_cell_ang": [[12.5, 0.0], [6.25, 10.82]], "flat": {"shape": "planar", "raised_atoms": 0, "distances_between_neighbours_ang": [2.56, 2.56, 2.56, 2.59, 2.59, 2.59, 2.67, 2.67, 2.68], "each_atom's_nearest_in_the_slab_ang": ["B 2.32, N 2.36", "B 2.47, N 2.76", "B 2.47, N 2.74", "B 2.46, N 2.73", "B 2.33, N 2.36", "B 2.33, N 2.35"], "heights_over_the_clean_slab's_highest_atom_but_H_ang": [2.25, 2.27, 2.27, 2.26, 2.24, 2.24], "largest_move_of_a_slab_atom_but_H_ang": 0.32, "bader_charge_e": 0.09, "atoms'_Hirshfeld_moments_muB": [0.3, 0.3, 0.3, 0.3, 0.3, 0.3], "moment_of_the_cell_muB": 2.0, "highest_filled_and_lowest_empty_level_on_the_mesh_from_the_vacuum_eV": [-4.8, -4.35], "binding_within_the_cluster_lifted_off_and_frozen_eV": 10.47, "binding_of_that_frozen_cluster_to_the_slab_eV": 2.6, "distance_to_its_periodic_image_ang": 7.5, "atoms_from_its_middle_ang": ["Pd 2.26 -1.93 -0.01", "Pd -0.26 -1.51 0.01", "Pd 1.45 0.53 0.02", "Pd -1.19 0.99 0.00", "Pd -2.80 -0.99 -0.01", "Pd 0.54 2.92 -0.01"], "nearest_slab_atoms_ang": ["B 2.49 -1.44 -2.26", "B -0.01 2.86 -2.28", "B -2.48 -1.46 -2.27", "N 1.25 3.59 -2.15", "N -3.75 -0.73 -2.15", "N 2.50 -2.90 -2.15", "B -1.24 0.71 -2.44", "B 0.00 -1.45 -2.44", "B 1.25 0.70 -2.44", "N -2.51 1.44 -2.35", "N 2.51 1.43 -2.35", "N -0.01 -2.91 -2.35", "N 0.00 1.44 -2.57", "N -1.26 -0.74 -2.57", "N 1.26 -0.74 -2.57", "B -3.75 0.72 -2.21", "B 2.51 2.87 -2.21", "B 1.24 -3.63 -2.22", "N 3.76 -0.73 -2.29", "N -1.26 3.60 -2.31", "N -2.50 -2.91 -2.30", "B 1.25 5.05 -2.14", "B -5.01 -1.46 -2.14", "B 3.76 -3.62 -2.14", "B -2.51 2.88 -2.30", "B 3.76 0.71 -2.29", "B -1.25 -3.63 -2.30"]}, "heaped": {"shape": "three-dimensional", "raised_atoms": 3, "distances_between_neighbours_ang": [2.53, 2.55, 2.59, 2.59, 2.6, 2.65, 2.66, 2.7, 2.7, 2.71, 2.72, 2.74], "each_atom's_nearest_in_the_slab_ang": ["N 2.36, B 2.39", "B 4.53", "B 4.50", "N 2.36, B 2.43", "B 4.48", "N 2.34, B 2.36"], "heights_over_the_clean_slab's_highest_atom_but_H_ang": [2.14, 4.3, 4.3, 2.16, 4.28, 2.13], "largest_move_of_a_slab_atom_but_H_ang": 0.38, "bader_charge_e": 0.09, "atoms'_Hirshfeld_moments_muB": [0.3, 0.3, 0.4, 0.3, 0.5, 0.1], "moment_of_the_cell_muB": 2.0, "highest_filled_and_lowest_empty_level_on_the_mesh_from_the_vacuum_eV": [-4.03, -3.81], "binding_within_the_cluster_lifted_off_and_frozen_eV": 13.01, "binding_of_that_frozen_cluster_to_the_slab_eV": 1.98, "distance_to_its_periodic_image_ang": 9.5, "atoms_from_its_middle_ang": ["Pd -0.89 -1.26 -1.07", "Pd 0.73 -1.39 1.08", "Pd 0.79 1.21 1.08", "Pd 1.54 -0.03 -1.06", "Pd -1.45 0.01 1.06", "Pd -0.72 1.47 -1.09"], "nearest_slab_atoms_ang": ["N -1.29 2.18 -3.24", "N 2.46 0.01 -3.23", "B -0.02 1.44 -3.34", "N -1.28 -2.15 -3.22", "B -1.28 -0.70 -3.36", "B 1.20 -0.72 -3.37", "B 2.47 1.47 -3.24", "B -2.55 1.45 -3.25", "B -0.02 -2.89 -3.26", "N -0.03 0.01 -3.60", "B -1.28 3.63 -3.19", "N 1.22 2.18 -3.35", "N -2.55 0.01 -3.36", "B 3.72 -0.72 -3.18", "B -2.54 -2.88 -3.18", "N 1.22 -2.17 -3.37"]}}, "states_in_HSE06+D3(BJ)": {"flat": {"moment_of_the_cell_muB": 2.0, "highest_filled_and_lowest_empty_level_on_the_mesh_from_the_vacuum_eV": [-4.98, -3.91]}, "heaped": {"moment_of_the_cell_muB": 2.0, "highest_filled_and_lowest_empty_level_on_the_mesh_from_the_vacuum_eV": [-4.32, -3.37]}, "clean slab": {"band_edges_from_the_vacuum_on_a_3x3_mesh_through_Gamma_eV": [-6.57, -0.9]}, "D3's_part_of_heaped_less_flat_which_can_jump_with_coordination_eV": 0.48}, "lone_adatom": {"binding_against_the_free_atom_eV": {"r²SCAN+rVV10": 1.29, "PBEsol": 1.36, "rev-vdW-DF2": 1.13, "HSE06+D3(BJ)": 0.97}, "in_r²SCAN+rVV10": {"each_atom's_nearest_in_the_slab_ang": ["N 2.12"], "heights_over_the_clean_slab's_highest_atom_but_H_ang": [2.14], "largest_move_of_a_slab_atom_but_H_ang": 0.08, "bader_charge_e": 0.06, "atoms'_Hirshfeld_moments_muB": [0.0], "moment_of_the_cell_muB": 0.0, "highest_filled_and_lowest_empty_level_on_the_mesh_from_the_vacuum_eV": [-4.57, -2.39]}}, "free_atom's_unpaired_electrons": {"r²SCAN+rVV10": 0.0, "PBEsol": 0.0, "rev-vdW-DF2": 0.0, "HSE06+D3(BJ)": 0.0, "r²SCAN+rVV10 in VASP": 0.0}, "bulk_metal_cohesive_energy_eV": {"r²SCAN+rVV10": 4.44, "PBEsol": 4.44, "rev-vdW-DF2": 4.02}, "clean_slab_in_r²SCAN+rVV10": {"band_edges_from_the_vacuum_on_a_3x3_mesh_through_Gamma_eV": [-6.04, -0.84]}, "other_runs": "Those of the lone adatom, the clean slab and the other references are in this pair's record of two atoms, and each smaller cluster's in its own.", "notes_on_the_results": {"doubts": ["The program questioned the state or energy of the heaped cluster of 5 in PBEsol (unconfirmed_state), the flat cluster in rev-vdW-DF2 (unconfirmed_state), the heaped cluster in PBEsol (unconfirmed_state) and the heaped cluster in rev-vdW-DF2 (unconfirmed_state)."]}, "run_times": ["relaxations with a learned potential, and not DFT, 5 runs (56 atoms): 1 to 12 s each on one shared H100.", "search for a cluster's structures on the learned potential PET-MAD-S v1.6.0 (56 atoms): 335 s on 8 vCPUs (Intel Xeon).", "search for a cluster's structures on the learned potential PET-OMat-S v1.0.0 (56 atoms): 193 s on 8 vCPUs (Intel Xeon).", "r²SCAN+rVV10 points of a first look at a cluster, in our DFT code, 9 runs (56 atoms): 44 to 98 s each on 8 vCPUs (AMD EPYC, AMD EPYC 9755, Intel Xeon).", "r²SCAN+rVV10 points of a first look at a cluster (first steps chosen on PET-MAD-S v1.6.0, corrected to them), in our DFT code, 6 runs (56 atoms): 59 to 188 s each on 8 vCPUs (AMD EPYC, AMD EPYC 9755, Intel Xeon).", "r²SCAN+rVV10 points of a first look at a cluster (first steps chosen on PET-OMat-S v1.0.0, corrected to them), in our DFT code, 6 runs (56 atoms): 84 to 244 s each on 8 vCPUs (AMD EPYC 9755, Intel Xeon).", "r²SCAN+rVV10 points that relax a cluster (first steps chosen on PET-OMat-S v1.0.0, corrected to them), in our DFT code, 2 runs (56 atoms): 727 s each on 8 vCPUs (Intel Xeon).", "r²SCAN+rVV10 points that relax a cluster (first steps chosen on PET-MAD-S v1.6.0, corrected to them), in our DFT code, 5 runs (56 atoms): 44 to 842 s each on 8 vCPUs (AMD EPYC 9755, Intel Xeon).", "r²SCAN+rVV10 points that relax a cluster, in our DFT code, 3 runs (56 atoms): 27 to 97 s each on 8 vCPUs (AMD EPYC, Intel Xeon).", "r²SCAN+rVV10 points that relax a cluster, with the search for lower states (first steps chosen on PET-MAD-S v1.6.0, corrected to them), in our DFT code, 2 runs (56 atoms): 202 to 347 s each on 16 vCPUs (AMD EPYC, Intel Xeon).", "r²SCAN+rVV10 points that relax a cluster, with the search for lower states, in our DFT code (56 atoms): 351 s on 16 vCPUs (Intel Xeon).", "PBEsol points that relax a cluster, with the search for lower states (first steps chosen on PET-MAD-S v1.6.0, corrected to them), in our DFT code, 2 runs (56 atoms): 177 to 260 s each on 16 vCPUs (Intel Xeon, Intel Xeon 6975P-C).", "rev-vdW-DF2 points that relax a cluster, with the search for lower states (first steps chosen on PET-MAD-S v1.6.0, corrected to them), in our DFT code, 2 runs (56 atoms): 367 to 451 s each on 16 vCPUs (AMD EPYC 9755, Intel Xeon Platinum 8488C).", "HSE06+D3(BJ) single point of a cluster on its slab, with the search for lower states, in our DFT code, 2 runs (56 atoms): 1,299 to 2,175 s each on 32 vCPUs (AMD EPYC, AMD EPYC 9755).", "r²SCAN+rVV10 single points of a cluster lifted off its slab, with the search for lower states, in our DFT code, 2 runs (6 atoms): 361 to 626 s each on 8 vCPUs (Intel Xeon)."]}